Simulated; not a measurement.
{"film": "amorphous In–Si–Zn oxide (In:Si:Zn = 3:1:2)", "defect": "an oxygen vacancy", "series": "Oxygen vacancies in amorphous In–Si–Zn oxide (In:Si:Zn = 3:1:2), from site to site", "method": "Plane-wave PAW DFT in our DFT code, at the one k-point (¼, ¼, ¼) and at the film's own fixed lattice. r²SCAN found the structures, with the middle of a smooth cutoff at 330 eV in the searches and then at 540 eV. HSE06, DD-PBE0 and HISS are single points at those structures, at 510 eV. DD-PBE0 has 1/ε∞ = 0.282 of exact exchange, by the film's calculated ε∞, and HISS is a double range-separated hybrid. An even number of electrons was relaxed without spin, and then tested for a lower magnetic state in r²SCAN, but in the hybrids only at saddles with a narrow gap. \"HSE06, relaxed\" is no single point, but has each structure converged again in HSE06. At each charge DFT relaxed starting structures about the site, and for a full shell that stayed there a learned potential proposed more. The lowest form at the site was taken, which needn't be the lowest in the cell. Where hops were searched, it then settled, step by step, into any lower minimum that it reaches with its electrons kept, either over less than 0.2 eV or, if that minimum is no hop away, by a way no higher than its lowest hop. Values are for the settled form unless they say otherwise. A vacancy lies at that O site of the perfect film which is left over when all O are matched to those by the least movement, so it can move while trapped electrons stay on some of the same metals. An ionised one often settles at another site, and its main level then includes that move. Annealing, which wasn't done, would let an ionised one find lower sites and the glass close up further about it, and so raise its levels. Where no other start held two electrons, some moved metals or an O by 1 to 3 Å to make room for them, and how fast such a form arises is unknown. A hop moves an O or H by over 1.5 Å to another site, or changes what an H is bonded to. It keeps any trapped electrons at every minimum and saddle on its way, and in r²SCAN has a barrier back of at least 0.15 eV. Its barrier is r²SCAN's highest saddle over the start, with no zero-point energy or correction for images. Where it has several, those within 0.1 eV of that one were tested too, and some lower ones, as where its prefactor is large. Its rate adds the waiting time over any of them that lengthens the wait by a quarter or more in some method. An untested one may still be the slowest. A rate is along that one way, and counts no time in any minimum but the start. A hop's end may fall further. A single hop may be undone, so these aren't the activation energies of diffusion. Climbing-image nudged elastic bands (NEBs) ran towards the likeliest neighbouring minima. A saddle was sought at each hump, and any that converged was relaxed down both sides, until saddles, or NEBs with no hump, joined the two ends, or a few rounds had run. The lowest hops found are given, with each sort of end in turn. Rates are from harmonic transition-state theory with quantum modes and no thermal expansion, times Skodje and Truhlar's tunnelling factor for a parabolic barrier. A prefactor is one saddle's rate divided by exp(−barrier/kT), so it includes the zero-point energy, which the barrier leaves out. Every method's rate has r²SCAN's prefactor, in which any other mode within 15 cm⁻¹ of zero counts as 15. The modes are the whole cell's, at the lower cutoff. Structures and charges are r²SCAN's. A metal counts as bonded to O and to H within 2.65 and 2.45 Å for In, 2.15 and 1.95 Å for Si and 2.5 and 2.25 Å for Zn. A bond to O is broken or made if it passes that by 0.15 Å on both sides. Coordinates are in Å from the O, the vacant site, the H or the middle of two H.", "film's_making": "The film is modelled by 6 cubic and periodic cells of 145 atoms, with no surface and no hydrogen of their own. They're fully oxidised (In at +3, Si at +4, Zn at +2), so no cation dopes them, and they have no carriers. A learned potential cooled each from a melt, at 30 K/ps from 1,900 to 700 K, at no pressure. Its cations began mixed at random, and cells so small can't show whether they would separate. r²SCAN relaxed the cells to zero pressure, though a cube keeps a shear stress, mostly of 1 to 2 GPa, and aged them: it put a vacancy (neutral, and +2) or a proton at each O, or a hydride beside each metal atom, relaxed, undid that and relaxed again, and kept forms that were over 0.04 eV lower with no O–O or metal–metal bond. A wider search can still find lower ones. A sputtered or ALD film isn't made so, and its structure may differ.", "known_errors": "A random sample of defects was repeated, across some tens of amorphous oxides of In or Sn with various other cations. At the same structures, 55 r²SCAN barriers differed in VASP by 0.04 eV (root mean square; 5% of their mean). Against the RPA at the same structures, 227 barriers differed by 14% of their mean in r²SCAN, 8% in HSE06, 7% in DD-PBE0 and 18% in HISS (root mean squares). On average r²SCAN's were 7% lower, and HISS's 7% higher. The following tests are of the same methods in amorphous In–Ga–Zn oxides, and not in this film. At 34 sites r²SCAN's search was repeated with twice the effort and another seed. Of their 50 lowest barriers, 37 stayed within 0.05 eV. The rest moved by a median of 24%, and three several-fold, mostly as the defect began in another form. At the full cutoff and with opposite finite differences, 12 hops' r²SCAN prefactors moved by 0.08 of a decade (root mean square; 20%), but the harmonic approximation itself wasn't tested. Converged again in cells eight times as large, in r²SCAN at the lower cutoff, 61 barriers moved by 0.10 eV (root mean square; 12% of their mean), and most where the defect rearranges the film widely. Nine more had saddles whose filled level lay over r²SCAN's conduction edge or within 0.3 eV of it, and at least four of those ionised. Even with their electrons kept at the defect, the nine fell by 25% on average (17% in HSE06 at those structures), and two by over 75%. ", "lab_check": "Nothing that this method gives for defects in this film has been checked against measurements. Against six measured amorphous oxides with Sn or Mg, HSE06's gaps were on average 31% too narrow, and HISS's and DD-PBE0's 12 and 15% off (root mean squares). What follows is of the same method in oxides of In, Ga and Zn alone. We found no measured barrier or rate that is known to be this defect's, so these values are unchecked. Models of films' anneals and transistors' drift that were built on like calculations have missed their tests against measurements.", "cell": {"atoms": "In30 Si10 Zn20 O85", "side_Å": 12.18, "film's_density_g/cm³": 5.81}, "site": "cell 6, site 124 (InSiZn), an O that was chosen at random, apart from its cell's others", "charges": [{"charge": "+2", "start": {"vacant_O_site_in_the_perfect_film": {"its_metals_(and_how_many_O_each_has)": "Si at 1.66 Å (4 O), Zn at 2.07 Å (4 O), In at 2.19 Å (5 O)", "Bader_charge_e": -1.51, "electron's_potential_energy_over_the_mean_at_O_eV": -0.46}}, "search": "12 relaxations at neighbouring places, 25 NEBs and 26 saddles", "hops": [{"hop": "the vacancy moves", "saddles_on_the_way": 3, "film's_change": {"furthest_move": "O by 2.55 Å", "move_over_0.5_Å": "16 O, 3 Zn, 1 Si and 1 In", "bonds_broken": "7 In–O and 5 Zn–O", "bonds_made": "9 In–O and 7 Zn–O"}, "saddle": {"its_unstable_mode_moves_most": "O", "moving_O's_metals": "Zn at 1.84 Å (4 O), Zn at 2.02 Å (5 O), Zn at 2.25 Å (5 O), In at 2.41 Å (6 O)", "atoms_within_3.5_Å_of_the_moving_O_xyz": "O 0.00 0.00 0.00; Zn 1.27 -0.26 1.31; Zn 0.36 -0.48 -1.93; Zn -1.89 1.11 -0.50; In -1.62 -1.77 -0.21; O -1.77 -0.48 -1.77; O -2.60 -0.13 0.95; O 1.75 1.02 -2.02; In 1.19 2.62 -0.84; O -1.35 2.71 0.52; O 0.74 -2.37 -1.98; O 3.20 0.39 0.61; O 1.12 -1.76 2.56; O 1.63 1.09 2.73; In -0.11 2.34 2.47", "imaginary_wavenumber_cm⁻¹": 110}, "end": {"metals_about_the_emptied_site": "In2Zn2"}, "end_over_the_start_eV": {"r²SCAN": 0.11, "HSE06": 0.08, "DD-PBE0": 0.09, "HISS": 0.13, "HSE06, relaxed": 0.09}, "barrier_eV": {"r²SCAN": 0.86, "HSE06": 0.72, "DD-PBE0": 0.7, "HISS": 0.6, "HSE06, relaxed": 0.67}, "barrier's_range_across_methods": {"eV": 0.26, "percent_of_their_mean": 37}, "zero-point_change_eV": 0.03, "rates": {"100 °C": {"prefactor_THz": 4.5, "log10_of_the_rate_per_second": {"r²SCAN": 1.1, "HSE06": 2.9, "DD-PBE0": 3.3, "HISS": 4.6, "HSE06, relaxed": 3.5}, "range_in_decades": 3.5}, "250 °C": {"prefactor_THz": 5.6, "log10_of_the_rate_per_second": {"r²SCAN": 4.5, "HSE06": 5.8, "DD-PBE0": 6.0, "HISS": 7.0, "HSE06, relaxed": 6.2}, "range_in_decades": 2.5}, "400 °C": {"prefactor_THz": 6.1, "log10_of_the_rate_per_second": {"r²SCAN": 6.4, "HSE06": 7.4, "DD-PBE0": 7.6, "HISS": 8.3, "HSE06, relaxed": 7.7}, "range_in_decades": 1.9}}}, {"hop": "the vacancy moves", "saddles_on_the_way": 3, "at_the_highest": "a rearrangement on the way", "film's_change": {"furthest_move": "O by 1.72 Å", "move_over_0.5_Å": "6 O, 2 Zn and 1 Si", "bonds_broken": "3 In–O, 1 Si–O and 1 Zn–O", "bonds_made": "1 In–O, 1 Si–O and 2 Zn–O"}, "saddle": {"its_unstable_mode_moves_most": "Si", "moving_O's_metals": "Zn at 1.91 Å (4 O), Zn at 1.94 Å (4 O), In at 2.23 Å (6 O)", "atoms_within_3.5_Å_of_the_moving_O_xyz": "O 0.00 0.00 0.00; Zn -0.43 1.82 0.38; Zn 0.90 -1.27 1.17; In -1.59 -1.39 -0.72; Si 2.49 0.90 -0.92; O -0.22 -1.65 -2.27; O -0.87 -2.65 0.85; O -1.07 2.28 -1.59; In -0.44 0.72 -2.95; O 2.81 1.13 0.59; O 2.54 -0.42 -1.75; O -2.29 1.95 0.94; O 2.07 -2.59 0.13; O -3.13 -1.12 0.70; O 2.08 -0.91 2.60; O 2.07 2.19 -1.78", "imaginary_wavenumber_cm⁻¹": 188}, "end": {"metals_about_the_emptied_site": "InZn3"}, "end_over_the_start_eV": {"r²SCAN": -0.63, "HSE06": -0.77, "DD-PBE0": -0.78, "HISS": -0.89, "HSE06, relaxed": -0.75}, "barrier_eV": {"r²SCAN": 0.95, "HSE06": 0.9, "DD-PBE0": 0.9, "HISS": 0.86, "HSE06, relaxed": 0.92}, "barrier's_range_across_methods": {"eV": 0.08, "percent_of_their_mean": 9}, "zero-point_change_eV": 0.0, "rates": {"100 °C": {"prefactor_THz": 0.68, "log10_of_the_rate_per_second": {"r²SCAN": -1.0, "HSE06": -0.3, "DD-PBE0": -0.3, "HISS": 0.2, "HSE06, relaxed": -0.6}, "range_in_decades": 1.1}, "250 °C": {"prefactor_THz": 0.7, "log10_of_the_rate_per_second": {"r²SCAN": 2.7, "HSE06": 3.2, "DD-PBE0": 3.2, "HISS": 3.5, "HSE06, relaxed": 3.0}, "range_in_decades": 0.8}, "400 °C": {"prefactor_THz": 0.71, "log10_of_the_rate_per_second": {"r²SCAN": 4.8, "HSE06": 5.1, "DD-PBE0": 5.1, "HISS": 5.4, "HSE06, relaxed": 5.0}, "range_in_decades": 0.6}}}, {"hop": "the vacancy moves", "saddles_on_the_way": 4, "film's_change": {"furthest_move": "O by 1.72 Å", "move_over_0.5_Å": "6 O, 3 Zn and 1 Si", "bonds_broken": "2 In–O, 1 Si–O and 4 Zn–O", "bonds_made": "2 In–O, 1 Si–O and 4 Zn–O"}, "saddle": {"its_unstable_mode_moves_most": "Si", "moving_O's_metals": "Zn at 1.94 Å (4 O), In at 2.04 Å (5 O), Zn at 2.04 Å (4 O)", "atoms_within_3.5_Å_of_the_moving_O_xyz": "O 0.00 0.00 0.00; Zn -0.50 0.47 1.81; In -0.43 -0.84 -1.80; Zn 0.49 1.95 -0.36; O 2.25 0.99 -0.63; Si 2.54 -0.38 0.15; O 0.63 2.13 1.62; O 2.44 -1.75 -0.63; O 2.65 -0.22 1.71; O -0.40 -3.04 -0.97; O -0.59 0.83 -3.06; O -2.49 0.71 1.96; O -0.58 -0.85 3.26; O -2.35 -1.71 -1.84", "imaginary_wavenumber_cm⁻¹": 264}, "end": {"metals_about_the_emptied_site": "In2Zn2"}, "end_over_the_start_eV": {"r²SCAN": -0.89, "HSE06": -0.98, "DD-PBE0": -1.0, "HISS": -1.08, "HSE06, relaxed": -0.99}, "barrier_eV": {"r²SCAN": 1.02, "HSE06": 0.91, "DD-PBE0": 0.91, "HISS": 0.9, "HSE06, relaxed": 0.94}, "barrier's_range_across_methods": {"eV": 0.12, "percent_of_their_mean": 13}, "zero-point_change_eV": 0.01, "rates": {"100 °C": {"prefactor_THz": 0.5, "log10_of_the_rate_per_second": {"r²SCAN": -2.0, "HSE06": -0.6, "DD-PBE0": -0.5, "HISS": -0.4, "HSE06, relaxed": -1.0}, "range_in_decades": 1.6}, "250 °C": {"prefactor_THz": 0.51, "log10_of_the_rate_per_second": {"r²SCAN": 1.9, "HSE06": 2.9, "DD-PBE0": 3.0, "HISS": 3.1, "HSE06, relaxed": 2.7}, "range_in_decades": 1.1}, "400 °C": {"prefactor_THz": 0.52, "log10_of_the_rate_per_second": {"r²SCAN": 4.1, "HSE06": 4.9, "DD-PBE0": 4.9, "HISS": 5.0, "HSE06, relaxed": 4.7}, "range_in_decades": 0.9}}}]}, {"charge": "0", "start": {"vacant_O_site_in_the_perfect_film": {"its_metals_(and_how_many_O_each_has)": "Si at 1.66 Å (4 O), Zn at 2.07 Å (4 O), In at 2.19 Å (5 O)", "Bader_charge_e": -1.51, "electron's_potential_energy_over_the_mean_at_O_eV": -0.46}, "trapped_electrons": {"of_the_highest_filled_level": "In with 3 O has 25% (and gains 0.80 e), Zn with 3 O has 12% (and gains 0.28 e)", "closest_of_those_metals": "In–Zn at 2.72 Å, against 3.69 in the perfect film"}}, "search": "13 relaxations at neighbouring places, 35 NEBs and 31 saddles", "ionising": "It can give electrons to the conduction band. In r²SCAN the lowest such way found has its top 0.45 eV over the start. That is only an upper bound, and has no rate, since the band lies well over its true edge at this k-point. That way is lower than any hop that was found at this charge, so in r²SCAN it would probably ionise first.", "hops": [{"hop": "the vacancy moves", "saddles_on_the_way": 3, "film's_change": {"furthest_move": "O by 2.05 Å", "move_over_0.5_Å": "17 O, 1 Si, 7 Zn and 5 In", "bonds_broken": "4 In–O, 1 Si–O and 8 Zn–O", "bonds_made": "10 In–O, 1 Si–O and 9 Zn–O"}, "saddle": {"its_unstable_mode_moves_most": "O", "moving_O's_metals": "Zn at 1.98 Å (4 O), Zn at 2.01 Å (4 O), In at 2.17 Å (5 O)", "atoms_within_3.5_Å_of_the_moving_O_xyz": "O 0.00 0.00 0.00; Zn -0.39 1.85 0.57; Zn 0.87 -1.51 1.00; In -1.43 -1.29 -1.00; Si 1.78 0.78 -1.39; O 2.49 1.08 0.05; O -0.79 -2.74 0.55; O -2.35 1.81 0.45; O 2.44 -0.51 -2.09; In -0.36 0.88 -3.12; O -0.28 -2.20 -2.41; O 2.25 -1.03 2.21; O -3.08 -1.29 0.32; In -2.88 0.36 1.78; O 0.74 3.36 0.00; O 2.11 -2.71 -0.22", "imaginary_wavenumber_cm⁻¹": 176}, "end": {"trapped_electrons": {"of_the_highest_filled_level": "In with 4 O has 17% (and gains 0.58 e)"}, "metals_about_the_emptied_site": "InZn3"}, "end_over_the_start_eV": {"r²SCAN": -0.72, "HSE06": -0.42, "DD-PBE0": -0.31, "HISS": -0.01, "HSE06, relaxed": -0.43}, "barrier_eV": {"r²SCAN": 1.04, "HSE06": 1.15, "DD-PBE0": 1.2, "HISS": 1.42, "HSE06, relaxed": 1.15}, "barrier's_range_across_methods": {"eV": 0.39, "percent_of_their_mean": 32}, "zero-point_change_eV": -0.13, "other_saddles_that_slow_it": [{"over_r²SCAN's_highest_eV": {"r²SCAN": -0.1, "HSE06": -0.07, "DD-PBE0": -0.09, "HISS": -0.14}, "imaginary_wavenumber_cm⁻¹": 140, "zero-point_change_eV": -0.11, "prefactor_THz": {"100 °C": 440.0, "250 °C": 290.0, "400 °C": 240.0}}], "rates": {"100 °C": {"prefactor_THz": 780.0, "log10_of_the_rate_per_second": {"r²SCAN": 0.8, "HSE06": -0.7, "DD-PBE0": -1.4, "HISS": -4.4, "HSE06, relaxed": -0.7}, "range_in_decades": 5.2}, "250 °C": {"prefactor_THz": 420.0, "log10_of_the_rate_per_second": {"r²SCAN": 4.6, "HSE06": 3.4, "DD-PBE0": 3.0, "HISS": 0.9, "HSE06, relaxed": 3.5}, "range_in_decades": 3.7}, "400 °C": {"prefactor_THz": 320.0, "log10_of_the_rate_per_second": {"r²SCAN": 6.6, "HSE06": 5.8, "DD-PBE0": 5.4, "HISS": 3.8, "HSE06, relaxed": 5.8}, "range_in_decades": 2.9}}, "notes": ["At the end, in r²SCAN, the highest filled level lies over the conduction edge or within 0.3 eV of it, so in a larger cell the band may take its electrons.", "Its rates count the other saddle given too, while the barrier and the prefactor beside them are those of r²SCAN's highest alone. A height over it is from single points at both saddles, as the search left them, with spin tested only at a narrow gap. Relaxed HSE06 takes HSE06's."]}], "notes": ["The search went on past any minimum in which its electrons stayed on the same two metals, or in the same lone pair of a Sn, Sb or Ge, and counted that as its own site."]}], "note_on_the_runs": "A run of rough relaxations has up to four, with the time of all and the steps of the longest.", "run_times": ["rough r²SCAN relaxations of a search, in our DFT code, 7 runs (144 atoms): 175 to 651 s each on 4 vCPUs (AMD EPYC, Intel Xeon).", "rough r²SCAN bands, with their saddles and descents, in our DFT code, 60 runs (144 atoms): 177 to 3,931 s each on 4 vCPUs (AMD EPYC, Intel Xeon).", "r²SCAN saddle search and single point, in our DFT code, 5 runs (144 atoms): 223 to 874 s each on 8 vCPUs (Intel Xeon).", "single points in HSE06, DD-PBE0, HISS, with the search for lower states, in our DFT code, 7 runs (144 atoms): 460 to 1,434 s each on 16 vCPUs (AMD EPYC, Intel Xeon).", "HSE06 saddle search and single point, in our DFT code, 4 runs (144 atoms): 452 to 917 s each on 16 vCPUs (AMD EPYC, Intel Xeon).", "r²SCAN relaxation and single point, in our DFT code, 4 runs (144 atoms): 104 to 396 s each on 8 vCPUs (AMD EPYC, Intel Xeon).", "HSE06 relaxation and single point, in our DFT code, 4 runs (144 atoms): 263 to 478 s each on 16 vCPUs (AMD EPYC, Intel Xeon).", "the whole cell's rough r²SCAN force constants, by finite differences, in our DFT code, 6 runs (144 atoms): 2,154 to 3,993 s each on 16 vCPUs (AMD EPYC, Intel Xeon).", "single points in HSE06, DD-PBE0, HISS, with the search for lower states, in our DFT code (144 atoms): 883 s on 32 vCPUs (AMD EPYC).", "the whole cell's rough r²SCAN force constants, by finite differences, in our DFT code (144 atoms): 129 s on one H100.", "single points in r²SCAN, HSE06, DD-PBE0, HISS, with the search for lower states, in our DFT code, 3 runs (144 atoms): 40 to 95 s each on one H100."]}